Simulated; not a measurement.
{"series": "O replaced by 2 X (7.7 per nm²), on bare amorphous InGaZnO₄", "what_changes": "the halogen X", "about": "These values are gathered from the members' own records, and the series may have further members that aren't given here. A pair of members is compared in the methods that have both. The methods disagree on it if two put it in opposite orders, each by more than any stated margin, and it's otherwise too close to tell if one is within that margin. Signs are counted likewise. A percentage is null where the mean size is within the margin. Agreement between methods doesn't show that they're right.", "quantities": [{"quantity": "the mean energy of O(surface) + 2 HX(g) → 2 X(surface) + H₂O(g), in eV", "methods_and_checks": ["r²SCAN+rVV10, on the lowest structures that a search on learned potentials and DFT's relaxations found. A mean or a change counts from the starting surface. RPBE, rev-vdW-DF2 and HSE06 are single points on the r²SCAN+rVV10 structures and lattice, and of those only rev-vdW-DF2 has dispersion. The cell keeps the untreated lattice, so a modified layer can be strained. Energies have no zero-point, thermal or spin–orbit terms, and none is a barrier. These values haven't been checked against measurements."], "members": [{"member": "F", "note": "Back bonds broken in the cell, besides those of the atoms that were exchanged: 1. Added atoms that lie beneath a neighbour: 7. Atoms other than H, N, O, S and halogens that lie over 1.2 Å from the starting places that they best match: 1 Ga (up to 1.5 Å). New bonds among the surface's own atoms: 1 In–O, 1 Zn–O and 2 Ga–O.", "r²SCAN+rVV10": -1.81, "RPBE": -1.16, "rev-vdW-DF2": -1.46, "HSE06": -1.51}, {"member": "Cl", "note": "Back bonds broken in the cell, besides those of the atoms that were exchanged: 2. Added atoms that lie beneath a neighbour: 6. Atoms other than H, N, O, S and halogens that lie over 1.2 Å from the starting places that they best match: 2 Ga (up to 6.2 Å; 1 lifted by over 1.5 Å, and at most 5.7), 1 In (up to 5.2 Å; 1 lifted by over 1.5 Å, and at most 3.8) and 2 Zn (up to 4.3 Å; 2 lifted by over 1.5 Å, and at most 2.4). New bonds among the surface's own atoms: 1 Zn–O and 1 Ga–O.", "r²SCAN+rVV10": -1.85, "RPBE": -1.38, "rev-vdW-DF2": -1.7, "HSE06": -1.7}], "agreement": {"margin": 0.03, "all methods": {"on_each_member's_sign": {"agree": 2, "disagree": 0}, "on_each_pair's_order": {"agree": 1, "disagree": 0}}, "RPBE against r²SCAN+rVV10": {"on_each_member's_sign": {"agree": 2, "disagree": 0}, "on_each_pair's_order": {"agree": 1, "disagree": 0}, "mean_difference": 0.56, "mean_absolute_difference_as_percent_of_the_mean_size": 30.6, "mean_absolute_difference_in_changes_between_members_as_percent_of_their_mean_size": 450.0}, "rev-vdW-DF2 against r²SCAN+rVV10": {"on_each_member's_sign": {"agree": 2, "disagree": 0}, "on_each_pair's_order": {"agree": 1, "disagree": 0}, "mean_difference": 0.25, "mean_absolute_difference_as_percent_of_the_mean_size": 13.7, "mean_absolute_difference_in_changes_between_members_as_percent_of_their_mean_size": 500.0}, "HSE06 against r²SCAN+rVV10": {"on_each_member's_sign": {"agree": 2, "disagree": 0}, "on_each_pair's_order": {"agree": 1, "disagree": 0}, "mean_difference": 0.225, "mean_absolute_difference_as_percent_of_the_mean_size": 12.3, "mean_absolute_difference_in_changes_between_members_as_percent_of_their_mean_size": 375.0}}}, {"quantity": "the rise of the vacuum level over the slab's inside, in eV", "methods_and_checks": ["r²SCAN+rVV10, on the lowest structures that a search on learned potentials and DFT's relaxations found. A mean or a change counts from the starting surface. RPBE, rev-vdW-DF2 and HSE06 are single points on the r²SCAN+rVV10 structures and lattice, and of those only rev-vdW-DF2 has dispersion. The cell keeps the untreated lattice, so a modified layer can be strained. Energies have no zero-point, thermal or spin–orbit terms, and none is a barrier. These values haven't been checked against measurements. A rebuilt layer's shift of levels depends on the structure that its search ended in, which all the methods share. In 76 such layers a second search moved it by a mean 22% (0.24 eV) in r²SCAN+rVV10, and by up to 2 eV, with a change of sign. It moved 78 plain overlayers' shifts by a mean 4%, and seven of those by 0.05 to 0.5 eV."], "members": [{"member": "F", "r²SCAN+rVV10": 1.25, "RPBE": 1.21, "rev-vdW-DF2": 1.2, "HSE06": 1.32}, {"member": "Cl", "r²SCAN+rVV10": 1.84, "RPBE": 1.85, "rev-vdW-DF2": 1.7, "HSE06": 1.92}], "agreement": {"margin": 0.03, "all methods": {"on_each_member's_sign": {"agree": 2, "disagree": 0}, "on_each_pair's_order": {"agree": 1, "disagree": 0}}, "RPBE against r²SCAN+rVV10": {"on_each_member's_sign": {"agree": 2, "disagree": 0}, "on_each_pair's_order": {"agree": 1, "disagree": 0}, "mean_difference": -0.015, "mean_absolute_difference_as_percent_of_the_mean_size": 1.6, "mean_absolute_difference_in_changes_between_members_as_percent_of_their_mean_size": 8.5}, "rev-vdW-DF2 against r²SCAN+rVV10": {"on_each_member's_sign": {"agree": 2, "disagree": 0}, "on_each_pair's_order": {"agree": 1, "disagree": 0}, "mean_difference": -0.095, "mean_absolute_difference_as_percent_of_the_mean_size": 6.1, "mean_absolute_difference_in_changes_between_members_as_percent_of_their_mean_size": 15.3}, "HSE06 against r²SCAN+rVV10": {"on_each_member's_sign": {"agree": 2, "disagree": 0}, "on_each_pair's_order": {"agree": 1, "disagree": 0}, "mean_difference": 0.075, "mean_absolute_difference_as_percent_of_the_mean_size": 4.9, "mean_absolute_difference_in_changes_between_members_as_percent_of_their_mean_size": 1.7}}}, {"quantity": "the energy to take off InX₃(g), in eV", "methods_and_checks": ["r²SCAN+rVV10. Each value is one local removal from the lowest structure that a search found, with ligands from within 5 Å. What stays behind was only relaxed, so a value is an upper bound, and can jump by several eV between members with the atom that was within reach and how well its hole heals. All the methods share those structures, so their agreement doesn't make such a jump a trend in etching. None has been checked against a measurement. RPBE, rev-vdW-DF2 and HSE06 are single points on the r²SCAN+rVV10 structures and lattice, and of those only rev-vdW-DF2 has dispersion. The cell keeps the untreated lattice, so a modified layer can be strained. Energies have no zero-point, thermal or spin–orbit terms, and none is a barrier."], "members": [{"member": "F", "note": "Bonds cut: 2 In–O, 1 In–F, 2 Ga–F and 1 Zn–F. It had 3 of its 3 ligands already.", "r²SCAN+rVV10": 5.56, "RPBE": 3.23, "rev-vdW-DF2": 4.56, "HSE06": 4.56}, {"member": "Cl", "note": "Bonds cut: 3 In–Cl, 1 Ga–Cl and 1 Zn–Cl. It had 3 of its 3 ligands, but by the net change it left 1 of those behind, and took 1 from other atoms. With the rest in its lowest known form it would be 1.43 eV in r²SCAN+rVV10.", "r²SCAN+rVV10": 1.94, "RPBE": 0.61, "rev-vdW-DF2": 1.6, "HSE06": 1.21}], "agreement": {"margin": 0.03, "all methods": {"on_each_member's_sign": {"agree": 2, "disagree": 0}, "on_each_pair's_order": {"agree": 1, "disagree": 0}}, "RPBE against r²SCAN+rVV10": {"on_each_member's_sign": {"agree": 2, "disagree": 0}, "on_each_pair's_order": {"agree": 1, "disagree": 0}, "mean_difference": -1.83, "mean_absolute_difference_as_percent_of_the_mean_size": 48.8, "mean_absolute_difference_in_changes_between_members_as_percent_of_their_mean_size": 27.6}, "rev-vdW-DF2 against r²SCAN+rVV10": {"on_each_member's_sign": {"agree": 2, "disagree": 0}, "on_each_pair's_order": {"agree": 1, "disagree": 0}, "mean_difference": -0.67, "mean_absolute_difference_as_percent_of_the_mean_size": 17.9, "mean_absolute_difference_in_changes_between_members_as_percent_of_their_mean_size": 18.2}, "HSE06 against r²SCAN+rVV10": {"on_each_member's_sign": {"agree": 2, "disagree": 0}, "on_each_pair's_order": {"agree": 1, "disagree": 0}, "mean_difference": -0.865, "mean_absolute_difference_as_percent_of_the_mean_size": 23.1, "mean_absolute_difference_in_changes_between_members_as_percent_of_their_mean_size": 7.5}}}, {"quantity": "the energy to take off GaX₃(g), in eV", "methods_and_checks": ["r²SCAN+rVV10. Each value is one local removal from the lowest structure that a search found, with ligands from within 5 Å. What stays behind was only relaxed, so a value is an upper bound, and can jump by several eV between members with the atom that was within reach and how well its hole heals. All the methods share those structures, so their agreement doesn't make such a jump a trend in etching. None has been checked against a measurement. RPBE, rev-vdW-DF2 and HSE06 are single points on the r²SCAN+rVV10 structures and lattice, and of those only rev-vdW-DF2 has dispersion. The cell keeps the untreated lattice, so a modified layer can be strained. Energies have no zero-point, thermal or spin–orbit terms, and none is a barrier."], "members": [{"member": "F", "note": "Bonds cut: 1 Ga–O, 2 Ga–F, 1 Zn–F and 1 In–F. It had 3 of its 3 ligands already.", "r²SCAN+rVV10": 3.79, "RPBE": 1.32, "rev-vdW-DF2": 2.76, "HSE06": 2.69}, {"member": "Cl", "note": "Bonds cut: 1 Ga–Cl and 1 In–Cl. It had 3 of its 3 ligands already.", "r²SCAN+rVV10": 1.49, "RPBE": 0.44, "rev-vdW-DF2": 1.23, "HSE06": 0.94}], "agreement": {"margin": 0.03, "all methods": {"on_each_member's_sign": {"agree": 2, "disagree": 0}, "on_each_pair's_order": {"agree": 1, "disagree": 0}}, "RPBE against r²SCAN+rVV10": {"on_each_member's_sign": {"agree": 2, "disagree": 0}, "on_each_pair's_order": {"agree": 1, "disagree": 0}, "mean_difference": -1.76, "mean_absolute_difference_as_percent_of_the_mean_size": 66.7, "mean_absolute_difference_in_changes_between_members_as_percent_of_their_mean_size": 61.7}, "rev-vdW-DF2 against r²SCAN+rVV10": {"on_each_member's_sign": {"agree": 2, "disagree": 0}, "on_each_pair's_order": {"agree": 1, "disagree": 0}, "mean_difference": -0.645, "mean_absolute_difference_as_percent_of_the_mean_size": 24.4, "mean_absolute_difference_in_changes_between_members_as_percent_of_their_mean_size": 33.5}, "HSE06 against r²SCAN+rVV10": {"on_each_member's_sign": {"agree": 2, "disagree": 0}, "on_each_pair's_order": {"agree": 1, "disagree": 0}, "mean_difference": -0.825, "mean_absolute_difference_as_percent_of_the_mean_size": 31.2, "mean_absolute_difference_in_changes_between_members_as_percent_of_their_mean_size": 23.9}}}, {"quantity": "the energy to take off ZnX₂(g), in eV", "methods_and_checks": ["r²SCAN+rVV10. Each value is one local removal from the lowest structure that a search found, with ligands from within 5 Å. What stays behind was only relaxed, so a value is an upper bound, and can jump by several eV between members with the atom that was within reach and how well its hole heals. All the methods share those structures, so their agreement doesn't make such a jump a trend in etching. None has been checked against a measurement. RPBE, rev-vdW-DF2 and HSE06 are single points on the r²SCAN+rVV10 structures and lattice, and of those only rev-vdW-DF2 has dispersion. The cell keeps the untreated lattice, so a modified layer can be strained. Energies have no zero-point, thermal or spin–orbit terms, and none is a barrier."], "members": [{"member": "F", "note": "Bonds cut: 1 Zn–O, 4 Zn–F and 1 Ga–F. It had 2 of its 2 ligands already.", "r²SCAN+rVV10": 3.87, "RPBE": 1.72, "rev-vdW-DF2": 2.92, "HSE06": 2.95}, {"member": "Cl", "note": "Bonds cut: 1 Zn–O, 3 Zn–Cl, 1 Ga–Cl and 1 In–Cl. It had 2 of its 2 ligands, but by the net change it left 2 of those behind, and took 2 from other atoms. With the rest in its lowest known form it would be 1.40 eV in r²SCAN+rVV10.", "r²SCAN+rVV10": 1.66, "RPBE": 0.97, "rev-vdW-DF2": 1.3, "HSE06": 1.36}], "agreement": {"margin": 0.03, "all methods": {"on_each_member's_sign": {"agree": 2, "disagree": 0}, "on_each_pair's_order": {"agree": 1, "disagree": 0}}, "RPBE against r²SCAN+rVV10": {"on_each_member's_sign": {"agree": 2, "disagree": 0}, "on_each_pair's_order": {"agree": 1, "disagree": 0}, "mean_difference": -1.42, "mean_absolute_difference_as_percent_of_the_mean_size": 51.4, "mean_absolute_difference_in_changes_between_members_as_percent_of_their_mean_size": 66.1}, "rev-vdW-DF2 against r²SCAN+rVV10": {"on_each_member's_sign": {"agree": 2, "disagree": 0}, "on_each_pair's_order": {"agree": 1, "disagree": 0}, "mean_difference": -0.655, "mean_absolute_difference_as_percent_of_the_mean_size": 23.7, "mean_absolute_difference_in_changes_between_members_as_percent_of_their_mean_size": 26.7}, "HSE06 against r²SCAN+rVV10": {"on_each_member's_sign": {"agree": 2, "disagree": 0}, "on_each_pair's_order": {"agree": 1, "disagree": 0}, "mean_difference": -0.61, "mean_absolute_difference_as_percent_of_the_mean_size": 22.1, "mean_absolute_difference_in_changes_between_members_as_percent_of_their_mean_size": 28.1}}}]}